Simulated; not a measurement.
{"what": "One Ar atom of 75 eV hits a rearranged form of bare β-Si₃N₄(0001), along the normal, as an ion from a plasma would", "aimed_at": "a point 0.1 Å from the middle of the widest gap between the top atoms", "series": "Other records change one of the energy, the projectile, the angle, the aim and the surface.", "method": "Born–Oppenheimer dynamics on r²SCAN forces from plane-wave PAW DFT in VASP, at a cutoff of 400 eV, with the PAW files Si_GW, N_GW_new, H_GW and Ar_GW, the Γ point, Gaussian smearing of 0.08 eV and no dipole correction. Our script moved the atoms by velocity Verlet, with a varying time step. The slab was relaxed in r²SCAN, to forces of 0.02 eV/Å, and starts at rest, with no thermal or zero-point motion. The Ar arrives as a neutral atom with 75 eV far from the surface, and stands for an ion that has been neutralised on its way in. The atoms at the slab's back are on weak springs, with friction and a mass of at least 16 daltons, so that they take up the shock as a deep solid would. Atoms over 4.9 Å to the side of the first contact have a weaker friction, which takes up what would have spread sideways, unless the projectile has touched them or they're off their sites. Spin-polarised states are tried as atoms come loose. They're also tried every 70 steps while a bond is broken. If a trial's state is lower, and the atom or group that gains the moment is loose, that gets the difference back as motion, having been pulled back by too high a state. Otherwise the difference is lost. Whatever comes clear of the slab is taken out of the cell, and its energy is corrected for the rest of its way by calculating it and the slab apart. The run ends 60 fs after the last atom had 1 eV or was on its way out, or at a limit of time or steps. It goes on for up to 510 fs after the hardest collision while a halogen, or a projectile heavier than He, is driven in and most of the energy is potential, since it may then rebound. If a bond has changed, an atom other than H is over 2 Å from its place, or the slab has gained or lost an atom, it's then relaxed with its back held, which is a sudden quench.", "surface": "The slab was cut from the bulk crystal, with five atomic planes. Its lowest layers are held at the bulk's places, and their cut bonds are capped with H. Its top was annealed with the learned potential PET-MAD-S 1.6, and r²SCAN+rVV10 then chose among several forms. This is the cleaved face, whose threefold Si and twofold N atoms have states in the gap. The crystal's own narrow channels run straight through the slab, to its held back. All that, and any count in its name, describes the surface as it was first made. A further search with nothing added, on learned potentials and then in DFT, found a rearranged form, which is the start here. Its energy against the first, in eV a cell, is -1.51 in r²SCAN+rVV10, -1.93 in RPBE and -1.71 in rev-vdW-DF2. Back bonds broken: 3 Si–N. New ones: 9 Si–N. Pairs of tetrahedra that share an edge, which may be unusually reactive: 9, against 0 at first. A real surface needn't have this form. The cell is Si₄₅N₆₀H₁₈, over 150 Å², and 7.5 Å thick. Here only 60 atoms count as its back, and the rest are free.", "known_errors": "This is one trajectory, and no yield or mean. The first collision changes smoothly with the aim and the energy, but what leaves and what damage stays can change wholly with a shift of a few tenths of an Å, as a real surface's vibrations would bring. The surface is undamaged, where one under a plasma is soon disordered. The electrons stay in their ground state, so an ion's neutralisation energy and any heating of the electrons are left out. Along the part of its path that lies no more than 1 Å outside the slab, Lindhard and Scharff's formula puts the projectile's loss to them at 4.1 eV (6% of its energy), which is only a rough guide for so slow an atom, and ignores the slab's gap, which should lessen it. The usual cells' sizes and frictions were tested with the learned potential NEP89 and a ZBL repulsion, on 780 impacts of Ar at 25 to 75 eV on 13 surfaces, against cells of about 800 to 1,500 atoms, which for the amorphous ones were wider but no deeper. The projectile's fate was the same in 97%, and the energy that it kept differed by a mean 0.4% of the impact's. Where either cell lost an atom off its top, both lost as many in about 70%. The counts of broken bonds differed by 28% of their mean. This sort of impact hasn't been checked against measurements.", "depths": "Depths count down from the host's top, which is the highest atom of its own elements in the slab at rest, outside any loose molecule, and are negative above that. Bonds are judged by distance.", "first_atoms_near_the_line_of_flight_in_r²SCAN": [{"atom": "N", "depth_Å": 1.71, "off_the_line_by_Å": 0.24, "bonded_to": "3 Si", "its_shortest_bond_Å": 1.77, "Bader_charge_e": -2.27}, {"atom": "Si", "depth_Å": 1.86, "off_the_line_by_Å": 1.54, "bonded_to": "4 N", "its_shortest_bond_Å": 1.73, "Bader_charge_e": 3.04}, {"atom": "Si", "depth_Å": 1.93, "off_the_line_by_Å": 1.88, "bonded_to": "4 N", "its_shortest_bond_Å": 1.72, "Bader_charge_e": 3.02}, {"atom": "Si", "depth_Å": 1.94, "off_the_line_by_Å": 1.91, "bonded_to": "4 N", "its_shortest_bond_Å": 1.72, "Bader_charge_e": 3.04}], "outcome_in_r²SCAN": "The Ar is reflected, and keeps 4.66 eV (6.2% of its energy). Nothing else leaves within 364 fs. The impact reaches the slab's back, so the slab wasn't relaxed.", "the_trajectory_in_r²SCAN": {"fs": 364, "steps": 174, "the_projectile's_greatest_depth_Å": 4.73, "its_closest_approaches_Å": {"H": 2.93, "N": 1.24, "Si": 1.69}, "falls_to_a_lower_electronic_state": ["0.30 eV at 89 fs"], "what_came_clear": [{"what": "Ar", "through": "the top", "clear_after_fs": 306, "kinetic_energy_far_away_eV": 4.66, "degrees_from_the_normal": 17, "turned_by_degrees": 163, "cost_of_the_rest_of_its_way_when_taken_out_eV": 0.02}], "greatest_kinetic_energy_of_one_of_the_slab's_atoms_eV": {"Si": {"in_the_trajectory": 6.13, "from_a_head-on_collision_of_two_free_atoms": 72.72}, "N": {"in_the_trajectory": 28.77, "from_a_head-on_collision_of_two_free_atoms": 57.66}}, "where_the_energy_is_at_the_end_eV": {"the_motion_of_all_that_left": 4.66, "the_motion_of_all_that_stayed": 4.85, "potential_energy": 15.53, "taken_up_by_friction": 49.69, "lost_in_changes_of_electronic_state": 0.3, "lost_by_the_total's_error": -0.04}, "some_steps": {"columns": ["fs", "the projectile's depth, Å", "its kinetic energy, eV", "its nearest atom, Å", "the slab's kinetic energy, eV", "the potential energy, eV"], "rows": [[0.7, -1.67, 75.02, "N 3.39", 0.0, -0.02], [4.1, -1.02, 74.7, "N 2.74", 0.0, 0.29], [7.5, -0.37, 72.22, "N 2.11", 0.04, 2.7], [11.1, 0.27, 59.99, "N 1.54", 1.39, 13.64], [15.2, 0.91, 38.48, "N 1.24", 11.38, 25.2], [21.3, 1.57, 18.35, "N 1.69", 32.25, 24.42], [28.4, 2.19, 13.87, "Si 2.02", 32.2, 27.38], [81.2, 4.72, 0.82, "N 1.93", 8.49, 42.86], [167.6, 2.48, 2.79, "Si 2.53", 8.62, 27.82], [249.6, -0.55, 4.23, "N 2.59", 5.19, 20.69], [305.5, -3.02, 4.68, "N 3.78", 4.71, 17.75], [347.4, null, null, null, 4.55, 16.43]]}}, "the_hardest_collision": {"about": "The step with the greatest force on the projectile, before anything had left. Its potential energy counts from the slab at rest and the projectile far away, and is a single point in each method on r²SCAN's structures.", "fs": 15.2, "depth_Å": 0.91, "nearest_atom": "N", "distance_Å": 1.24, "r²SCAN_force_eV_per_Å": 49.5, "the_projectile's_kinetic_energy_eV": 38.48, "potential_energy_eV": {"r²SCAN": 25.2, "r²SCAN+rVV10": 24.98, "PBEsol": 23.69, "RPBE": 25.41}, "the_methods'_spread": "1.72 eV, which is 2% of the impact's energy"}, "starting_structure": {"about": "36 atoms at and beneath the first contact, relaxed in r²SCAN. All places are in Cartesian Å, with x and y from the aim, and z from the host's top. The line of flight crosses x = y = 0 at z = -0.61.", "cell": [[-6.579, 11.395, 0.0], [-13.158, 0.0, 0.0], [0.0, 0.0, 21.5]], "r²SCAN_gap_on_these_k-points_eV": 3.24, "atoms": ["N -1.66 -3.74 0.00", "N -1.66 3.86 0.00", "N 1.42 -2.51 -0.46", "N -2.74 -1.13 -0.53", "Si -0.09 -3.62 -0.61", "Si -0.09 3.98 -0.61", "Si 3.75 0.97 -0.66", "Si -2.83 -2.82 -0.66", "N 1.02 2.64 -0.78", "Si -4.09 -0.02 -0.90", "Si 2.49 3.78 -0.90", "N -0.08 -0.22 -1.71", "Si 0.83 1.30 -1.86", "N 2.50 0.70 -1.88", "Si -1.80 -0.54 -1.93", "Si 0.87 -1.69 -1.94", "N -2.89 0.79 -1.99", "N -0.31 -2.92 -2.19", "N 0.24 2.02 -3.36", "Si 3.52 -2.04 -3.39", "N 1.83 -1.73 -3.40", "Si -3.06 1.76 -3.39", "N -2.30 -1.45 -3.40", "N -2.26 3.28 -3.42", "N 4.32 -0.52 -3.42", "Si 3.31 0.89 -3.44", "Si -0.58 3.58 -3.44", "Si -0.58 -4.02 -3.44", "Si -3.27 -2.91 -3.44", "N -0.11 -0.42 -4.86", "Si 0.56 1.17 -4.86", "Si -1.82 -0.64 -4.86", "Si 0.93 -1.80 -4.86", "N 2.29 0.98 -4.86", "N -2.53 0.95 -4.86", "N -0.09 -3.20 -4.86"]}, "run_times": ["r²SCAN relaxation in VASP (123 atoms): 603 s on 32 vCPUs (Intel Xeon).", "single points of a free atom or molecule in VASP, in several spin states (r²SCAN) (1 atoms): 32 s on 16 vCPUs (AMD EPYC).", "a leg of a r²SCAN trajectory in VASP, 3 runs (124 atoms): 245 to 7,480 s each on 32 vCPUs (AMD EPYC).", "single points in VASP (r²SCAN, r²SCAN+rVV10, PBEsol, RPBE), 2 runs (123 to 124 atoms): 229 to 284 s each on 32 vCPUs (AMD EPYC).", "single points of a free atom or molecule in VASP, in several spin states (r²SCAN, r²SCAN+rVV10, PBEsol, RPBE) (1 atoms): 54 s on 16 vCPUs (AMD EPYC).", "r²SCAN single point in VASP, with Bader's charges by critic2 (123 atoms): 191 s on 32 vCPUs (Intel Xeon)."]}